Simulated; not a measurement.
{"formula": "Sr3Lu2O6", "space_group": "I4/mmm", "property": "dielectric response", "method": {"name": "r²SCAN perturbation theory, at 0 K", "program": "dft", "known_error": "In our tests against measurements, in r²SCAN, electronic permittivities of main-group and closed-shell compounds were typically 4% too high (65 crystals)."}, "notes": ["The indices and the reflectance, at normal incidence, hold well below the gap and above the vibrations, and the polarisability is by Clausius and Mossotti's relation. A single permittivity is a mean over directions, and the single index and the reflectance follow from the mean electronic permittivity. The principal indices are listed lowest first, and the birefringence is their spread.", "Tensors have x along a and y in the plane of a and b, and a Born tensor is that of the atom at its site's listed position, with a row for each direction of the field. An element's sites are numbered in the structure's order.", "The listed frequencies are harmonic, at Γ and transverse, with each degenerate set given once, and a negative one is imaginary. Stability away from Γ wasn't calculated.", "The remaining notes are on the crystal's structure and ground state.", "The gap in r²SCAN is typically 20 to 30% too narrow, by our tests."], "structure": {"cell": {"a": 4.215, "c": 20.238}, "sites": [["Sr", "2a", 0, 0, 0], ["Sr", "4e", 0, 0, 0.1819], ["Lu", "4e", 0, 0, 0.3996], ["O", "4e", 0, 0, 0.2982], ["O", "8g", 0, 0.5, 0.0806]], "relaxed_in": "r²SCAN", "starting_structure": "a guess, made by putting other elements into a structure that a learned potential had relaxed, and scaling its cell"}, "values": {"static_permittivity": null, "electronic_permittivity": 3.68, "ionic_permittivity": null, "refractive_index": 1.92, "principal_refractive_indices": [1.908, 1.908, 1.94], "birefringence": 0.031, "reflectance_below_the_gap": 0.099, "electronic_polarisability_Å3_per_formula_unit": 20.3, "static_permittivity_tensor": null, "electronic_permittivity_tensor": [[3.64, 0, 0], [0, 3.64, 0], [0, 0, 3.76]], "born_charges_e": [{"site": "Sr1", "mean": 2.47, "tensor": [[2.29, 0, 0], [0, 2.29, 0], [0, 0, 2.83]]}, {"site": "Sr2", "mean": 2.44, "tensor": [[2.25, 0, 0], [0, 2.25, 0], [0, 0, 2.81]]}, {"site": "Lu", "mean": 3.31, "tensor": [[3.71, 0, 0], [0, 3.71, 0], [0, 0, 2.52]]}, {"site": "O1", "mean": -2.2, "tensor": [[-1.68, 0, 0], [0, -1.68, 0], [0, 0, -3.25]]}, {"site": "O2", "mean": -2.4, "tensor": [[-3.39, 0, 0], [0, -2.05, 0], [0, 0, -1.75]]}], "infrared_active_frequencies_cm-1": [-56, 119, 127, 153, 169, 230, 297, 539, 629], "permittivity_that_each_adds": null, "other_optical_frequencies_cm-1": [-19, 75, 115, 140, 187, 196, 239, 240, 379, 532, 632], "highest_polar_longitudinal_frequency_cm-1": 704}, "ground_state": {"method": "r²SCAN", "program": "dft", "energy_above_hull_meV_per_atom": 125, "magnetic_order": "none"}, "notes_on_the_results": {"notes": ["The static permittivity is too unsure to count as a result. A vibration at Γ is imaginary, at 56i cm⁻¹, so in r²SCAN the crystal would distort, unless zero-point motion or heat holds it. The ions' response holds only at a minimum. Moving the atoms along the vibration at 56i cm⁻¹ would lower the space group to Imm2 or Fmm2, or further, depending on how its components are combined. From the electrons and the real vibrations alone, the static permittivity would be 11.1 in the plane of a and b and 15.3 along c, with a mean of 12.5.", "The lowest optical vibration's kinetic energy is 49% Sr and 48% O, and the highest one's 95% O.", "By site, the lowest vibration's kinetic energy is 47% Sr2 and 47% O1.", "The structure's symmetry forbids piezoelectricity."]}, "run_times": {"this_property": ["r²SCAN DFPT Γ-point phonons, permittivity and Born charges with their ground state (11 atoms, 64 k-points, further k-points of its own for the field's response): 21 s on 16 vCPUs (AMD EPYC)."]}}